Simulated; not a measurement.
{"formula": "RaCl4", "space_group": "C2/m", "property": "effective masses", "method": {"name": "r²SCAN+rVV10 without spin–orbit coupling or phonons, as the bare bands' conductivity masses, averaged over each edge's carriers at 300 K", "program": "The DFT code and BoltzTraP2 26.3.1", "known_error": "In our tests against HSE06 with spin–orbit coupling, r²SCAN's mean masses were 8% off for the electrons of 12 semiconductors and 13% off for the holes of nine, which were mostly too light."}, "notes": ["A carrier's mass is the harmonic mean over directions.", "The distance to the next band is the least at one k-point, among the states within 0.1 eV of the edge.", "Spin–orbit coupling on its heavy atoms can change the masses markedly.", "Coordinates of k are in the reciprocal axes of the conventional cell.", "The remaining notes are on the crystal's structure and ground state.", "Nearly all the compounds of Ra from which the hull is built are copies of like elements' compounds, so a missing competing phase is likelier than usual.", "The gap of a halide in r²SCAN+rVV10 is typically 25 to 35% too narrow, by our tests."], "caution": "Some of these results are doubtful; see the notes after them.", "structure": {"cell": {"a": 8.99, "b": 5.302, "c": 6.902, "beta": 122.57}, "sites": [["Ra", "2a", 0, 0, 0], ["Cl", "4i", 0.2553, 0, 0.8125], ["Cl", "4i", 0.426, 0, 0.5767]], "relaxed_in": "r²SCAN+rVV10", "starting_structure": "a guess, made by putting other elements into another crystal's structure, with its cell estimated from like compounds, by learned potentials and a fit to DFT's volumes"}, "values": {"electron_mass_mₑ": 2.8, "electron_masses_by_direction_mₑ": {"at 2° from [10−1]": 1.1, "along b": 13, "at 20° from [101]": 22}, "electron_density_of_states_mass_mₑ": 10, "effective_density_of_conduction_states_at_300_K_per_cm3": 8.3e+20, "conduction_bottom_at": "near k = (0.83, 0.03, 0.11)", "distance_to_the_next_conduction_band_eV": 3.16, "hole_mass_mₑ": 1.9, "hole_masses_by_direction_mₑ": {"at 5° from c": 0.84, "at 5° from the normal to the bc plane": 5.0, "along b": 5.8}, "hole_density_of_states_mass_mₑ": 6.2, "effective_density_of_valence_states_at_300_K_per_cm3": 3.9e+20, "valence_top_at": "zone-boundary point k = (0.5, 0.5, 0)", "distance_to_the_next_valence_band_eV": 0.05}, "ground_state": {"method": "r²SCAN+rVV10", "program": "dft", "energy_above_hull_meV_per_atom": 30, "magnetic_order": "none"}, "notes_on_the_results": {"notes": ["HSE06 puts the valence top at zone-boundary point k = (0, 0, 0.5), so the holes' masses may differ from these.", "The remaining notes are on the crystal's structure and ground state.", "The crystal's relaxation began in space group P-1 with 10 atoms in the primitive cell, and ended within 0.03 Å of the higher symmetry of space group C2/m."]}, "run_times": {"this_property": ["r²SCAN+rVV10 single point with band energies, 2 runs (5 atoms, 60 k-points): 14 s (bands at 1 k-point) and 27 s (bands at 114 k-points) on 4 vCPUs (Intel Xeon).", "r²SCAN+rVV10 single point with band energies, 4 runs (5 atoms, 60 k-points): from 6 s (bands at 267 k-points) to 14 s (bands at 320 k-points) on 16 vCPUs, summing to 37 s.", "BoltzTraP2, band interpolation and Boltzmann transport (5 atoms, 5 bands, 644 irreducible k-points): 12 s on 4 vCPUs (AMD EPYC).", "Together these used 13 vCPU-minutes."]}}